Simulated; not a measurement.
{"series": "The size of Sc on a site of Al in crystals with a gap, at the charge 0", "what_changes": "the host", "about": "These values are gathered from the members' own records, and the series may have further members that aren't given here. A pair of members is compared in the methods that have both. The methods disagree on it if two put it in opposite orders, each by more than any stated margin, and it's otherwise too close to tell if one is within that margin. Signs are counted likewise. A percentage is null where the mean size is within the margin. Agreement between methods doesn't show that they're right.", "quantities": [{"quantity": "the relaxation volume, in Å³", "methods_and_checks": ["Plane-wave PAW DFT, from supercells' stresses, with each method on its own lattice. Against measurements, and as a share of their mean size, HSE06 missed the volumes of 12 dopants in Si, Ge, GaAs and diamond by 20% on average, the pressure shifts of 16 levels in Si, Ge, GaAs and InP by 19%, and the traceless dipoles of 6 defects in Si and diamond by 26%, with every clear sign right. Most of those levels' shifts are largely the band's own. No other host was checked, and so no oxide or nitride."], "members": [{"member": "rhombohedral LaAlO3", "HSE06": 12.6, "DD-r²SCAN": 12.6, "r²SCAN": 12.6, "HSEsol": 12.2}, {"member": "wurtzite AlN", "HSE06": 7.0, "DD-r²SCAN": 7.1, "r²SCAN": 7.0}, {"member": "zinc-blende AlAs", "HSE06": 10.9, "DD-r²SCAN": 10.8, "r²SCAN": 10.7}, {"member": "α-Al2O3", "HSE06": 7.8, "DD-r²SCAN": 7.8, "r²SCAN": 7.8, "HSEsol": 7.5}], "agreement": {"margin": 0.7, "all methods": {"on_each_member's_sign": {"agree": 4, "disagree": 0}, "on_each_pair's_order": {"agree": 5, "disagree": 0, "too_close_to_tell": 1}}, "DD-r²SCAN against HSE06": {"on_each_member's_sign": {"agree": 4, "disagree": 0}, "on_each_pair's_order": {"agree": 5, "disagree": 0, "too_close_to_tell": 1}, "mean_difference": 0.0, "mean_absolute_difference_as_percent_of_the_mean_size": 0.5, "mean_absolute_difference_in_changes_between_members_as_percent_of_their_mean_size": 3.0}, "r²SCAN against HSE06": {"on_each_member's_sign": {"agree": 4, "disagree": 0}, "on_each_pair's_order": {"agree": 6, "disagree": 0}, "mean_difference": -0.05, "mean_absolute_difference_as_percent_of_the_mean_size": 0.5, "mean_absolute_difference_in_changes_between_members_as_percent_of_their_mean_size": 3.0}, "HSEsol against HSE06": {"on_each_member's_sign": {"agree": 2, "disagree": 0}, "on_each_pair's_order": {"agree": 1, "disagree": 0}, "mean_difference": -0.35, "mean_absolute_difference_as_percent_of_the_mean_size": 3.4, "mean_absolute_difference_in_changes_between_members_as_percent_of_their_mean_size": 2.1}}}]}